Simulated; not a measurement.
{"material": "R-3m PtCoO₂(01-12) on F-43m GaN(110)", "family": "metals on semiconductors and insulators", "design": {"substrate": "GaN F-43m", "film": "PtCoO2", "fit": 1}, "method": "One abrupt interface between two stoichiometric slabs in vacuum, at 0 K, with the film strained to the substrate. Each crystal was relaxed beforehand in r²SCAN+rVV10 in VASP. The learned potential PET-MAD ranked its faces and endings, and with D3 chose the arrangement, and but for a ferromagnet set the film's thinning and inner displacements and each slab's far face, which DFT holds as they are. r²SCAN+rVV10 in our DFT code (PAW, 480 eV, dipole correction) relaxed up to 6 Å on each side of the interface, and the same atoms of each slab alone, for up to three pairs of endings. The values are those of the pair with the highest work of separation less what its two cuts cost in the potential. Band edges are those of the unstrained bulk crystals in HSE06, plus any spin–orbit shift from r²SCAN in VASP, lined up by the atoms' potentials in each slab's middle, and followed to the interface along any field there.", "check_against_measurements": {"summary": "The barriers were compared with published measurements on 249 pairs, whatever face was measured and with a pair's two barriers related by its measured gap, and were 0.45 eV off for electrons and 0.53 for holes (root mean square), with the largest misses on wide gaps. Their differences between two substrates under one metal beat predicting none, though for electrons only narrowly without the gaps of over 5 eV, but those between two metals on one substrate didn't: they were 0.44 eV off against 0.38, though 70% of those measured at 0.2 eV or more had the right sign. The works were compared with those of 62 pairs, mostly from liquid drops on ceramics or glass and then raised by 28% (the median by which the solid metals' calculated surface energies exceed their liquids' measured surface tensions), and were 0.76 J/m² too high on average, most of all on nitrides, SiC and diamond, and their differences were worse than predicting none (1.04 against 0.54 J/m²). The dipole is unchecked. Where two metals' barriers were calculated to differ by 0.65 eV or more, the measured difference was typically a third of that, so a ranking of metals is the calculation's, and may not hold in real contacts. The 25 electron barriers that were calculated at 0.6 eV or less, with 1.5 eV or more for holes, were 0.5 eV too low on average. About a fifth of the library was added after this comparison: most of its magnets, ordered alloys and semimetals, every crystal of over 24 atoms, and those with Pr, Nd or a noble gas. Eleven electron barriers with those metals, seven of them Cr's, were then 0.77 eV off, or 0.43 without Cr on BN, which was 2.2 eV too low. Three more were stopped unfinished.", "properties": {"electron barrier": {"bar": "missed, with an error in a change of substrate of 0.63 eV, against a bar of 0.40 and 1.31 for predicting no change", "least_change_taken_as_resolved": "0.65 eV"}, "hole barrier": {"bar": "missed, with an error in a change of substrate of 0.80 eV, against a bar of 0.40 and 1.71 for predicting no change", "least_change_taken_as_resolved": "0.8 eV"}}, "failed": {"a barrier's change between two metals on one substrate": "an error of 0.44 eV, against a bar of 0.40 and 0.38 for predicting no change", "work of separation": "an error in a change of 1.04 J/m², against a bar of 0.45 and 0.54 for predicting no change"}}, "warnings": ["Nothing tests whether the two crystals would react, or whether this interface could be grown. Other faces, endings or oxygen contents can give very different values."], "caution": "Some of these results are doubtful; see the notes after them.", "substrate": {"formula": "GaN", "space_group": "F-43m", "lattice_lengths_A": [4.497, 4.497, 4.497], "face": "(110)", "cells_in_the_ending": 1, "outer_planes_before_relaxing": "GaN, GaN at 1.6 Å", "hse06_gap_eV": 3.0, "spin_orbit_coupling_included": true, "bare_ionisation_energy_eV": 6.66, "bare_electron_affinity_eV": 3.66}, "film": {"formula": "PtCoO2", "space_group": "R-3m", "lattice_lengths_A": [2.815, 2.815, 17.819], "face": "(01-12)", "cells_in_the_ending": 1, "outer_planes_before_relaxing": "O, PtCo at 0.5 Å, O at 1.1 Å, O at 2.4 Å", "bare_work_function_eV": 5.0}, "fit": "5 cells of PtCoO₂(01-12) on 6 of GaN(110), with [01-1-1] along [1-10], in 85.8 Å² and 244 atoms; the film is strained by +3.3% and −4.2% in the plane and +0.4% along its normal", "values": {"electron_barrier_eV": 1.01, "hole_barrier_eV": 1.99, "work_of_separation_J_per_m2": 1.75, "shortest_distance_across_A": 1.91, "interface_dipole_eV": 0.32}, "standard_errors": {}, "definitions": {"electron_barrier_eV": "The substrate's conduction edge less the Fermi level.", "hole_barrier_eV": "The Fermi level less the substrate's valence edge.", "work_of_separation_J_per_m2": "The energy to part the interface into two relaxed slabs, with the film still strained.", "shortest_distance_across_A": "The shortest distance between an atom of the substrate and one of the film.", "interface_dipole_eV": "How far joining raises the film's levels against the substrate's, from where a common vacuum level puts them."}, "search": ["the learned potential PET-MAD, with D3's dispersion, relaxed 32 placings, and has a work of separation of 1.81 J/m² for this one", "GaN ends, before relaxing and in one cell of its face, in GaN, GaN at 1.6 Å", "PtCoO₂ ends, before relaxing and in one cell of its face, in O, PtCo at 0.5 Å, O at 1.1 Å, O at 2.4 Å"], "other_endings": [], "bonding": "shortest distance across 1.91 Å (O–Ga, the film's atom first); contacts within 1.17 times their covalent radii and 0.7 Å of both atoms' shortest: O–Ga 3.5 per nm² at 1.91–1.96 Å, Co–N 3.5 per nm² at 2.00–2.10 Å, Pt–N 1.2 per nm² at 2.34 Å, Pt–Ga 3.5 per nm² at 2.53–2.69 Å, Co–Ga 1.2 per nm² at 2.58 Å", "structure": {"cell_A": [[6.359, 0.0, 0.0], [0.0, 13.49, 0.0], [0.0, 0.0, 43.2]], "symbols": "Ga N Ga N Ga N Ga N Ga N Ga N Ga N Ga N Ga N Ga N Ga N Ga N Ga N Ga N Ga N Ga N Ga N Ga N Ga N Ga N Ga N Ga N Ga N Ga N Ga N Ga N Ga N Ga N Ga N Ga N Ga N Ga N Ga N Ga N Ga N Ga N Ga N Ga N Ga N Ga N Ga N Ga N Ga N Ga N Ga N Ga N Ga N Ga N Ga N Ga N Ga N Ga N Ga N Ga N Ga N Ga N Ga N Ga N Ga N Ga N Ga N Ga N Ga N Ga N Ga N Ga N Ga N Ga N Ga N Ga N Ga N Ga N O Co Pt O O Co Pt O O Co Pt O O Co Pt O O Co Pt O O Co Pt O O Co Pt O O Co Pt O O Co Pt O O Co Pt O O Co Pt O O Co Pt O O Co Pt O O Co Pt O O Co Pt O O Co Pt O O Co Pt O O Co Pt O O Co Pt O O Co Pt O O Co Pt O O Co Pt O O Co Pt O O Co Pt O O Co Pt O", "substrate_atoms": 144, "positions_from_the_learned_potential_A": [[1.59, 2.47, 7.13], [3.18, 3.36, 6.9], [0.0, 0.02, 8.46], [1.59, 1.12, 8.5], [1.59, 2.26, 10.11], [0.0, 3.38, 10.09], [0.0, 0.0, 11.68], [1.59, 1.12, 11.68], [1.59, 2.25, 13.27], [0.0, 3.37, 13.27], [3.18, 0.0, 14.86], [1.59, 1.12, 14.86], [1.59, 2.25, 16.45], [3.18, 3.37, 16.45], [0.0, 0.0, 18.04], [1.59, 1.12, 18.04], [1.59, 2.26, 19.62], [6.36, 3.37, 19.63], [0.0, 0.02, 21.17], [1.59, 1.14, 21.21], [1.6, 2.25, 22.82], [6.35, 3.33, 22.84], [0.06, 13.47, 24.23], [1.65, 1.07, 24.32], [1.59, 6.96, 7.13], [3.18, 7.86, 6.9], [0.0, 4.51, 8.46], [1.59, 5.61, 8.5], [1.59, 6.75, 10.11], [0.0, 7.88, 10.09], [0.0, 4.5, 11.68], [1.59, 5.62, 11.68], [1.59, 6.74, 13.27], [0.0, 7.87, 13.27], [3.18, 4.5, 14.86], [1.59, 5.62, 14.86], [1.59, 6.74, 16.45], [3.18, 7.87, 16.45], [0.0, 4.5, 18.04], [1.59, 5.62, 18.04], [1.59, 6.73, 19.62], [6.35, 7.85, 19.62], [6.35, 4.48, 21.22], [1.58, 5.62, 21.23], [1.59, 6.85, 22.75], [6.32, 7.9, 22.79], [0.04, 4.66, 24.21], [1.62, 5.78, 24.31], [1.59, 11.46, 7.13], [3.18, 12.35, 6.9], [0.0, 9.01, 8.46], [1.59, 10.11, 8.5], [1.59, 11.25, 10.11], [0.0, 12.38, 10.09], [0.0, 8.99, 11.68], [1.59, 10.12, 11.68], [1.59, 11.24, 13.27], [0.0, 12.37, 13.27], [3.18, 8.99, 14.86], [1.59, 10.12, 14.86], [1.59, 11.24, 16.45], [3.18, 12.37, 16.45], [0.0, 8.99, 18.04], [1.59, 10.12, 18.04], [1.59, 11.25, 19.6], [0.0, 12.37, 19.61], [6.34, 8.99, 21.16], [1.59, 10.08, 21.17], [1.61, 11.24, 22.72], [0.03, 12.32, 22.7], [6.33, 9.2, 24.2], [1.65, 10.08, 24.25], [4.77, 2.47, 7.13], [0.0, 3.36, 6.9], [3.18, 0.02, 8.46], [4.77, 1.12, 8.5], [4.77, 2.26, 10.11], [3.18, 3.38, 10.09], [3.18, 0.0, 11.68], [4.77, 1.12, 11.68], [4.77, 2.25, 13.27], [3.18, 3.37, 13.27], [6.36, 0.0, 14.86], [4.77, 1.12, 14.86], [4.77, 2.25, 16.45], [6.36, 3.37, 16.45], [3.18, 0.0, 18.04], [4.77, 1.12, 18.04], [4.77, 2.25, 19.64], [3.18, 3.38, 19.64], [3.18, 0.03, 21.18], [4.77, 1.14, 21.26], [4.75, 2.17, 22.95], [3.18, 3.34, 22.84], [3.09, 13.34, 24.31], [4.71, 0.81, 24.41], [4.77, 6.96, 7.13], [0.0, 7.86, 6.9], [3.18, 4.51, 8.46], [4.77, 5.61, 8.5], [4.77, 6.75, 10.11], [3.18, 7.88, 10.09], [3.18, 4.5, 11.68], [4.77, 5.62, 11.68], [4.77, 6.74, 13.27], [3.18, 7.87, 13.27], [6.36, 4.5, 14.86], [4.77, 5.62, 14.86], [4.77, 6.74, 16.45], [6.36, 7.87, 16.45], [3.18, 4.5, 18.04], [4.77, 5.62, 18.04], [4.77, 6.72, 19.64], [3.18, 7.85, 19.62], [3.19, 4.49, 21.23], [4.77, 5.62, 21.26], [4.76, 6.74, 22.88], [3.22, 7.89, 22.77], [3.08, 4.57, 24.32], [4.7, 5.53, 24.41], [4.77, 11.46, 7.13], [0.0, 12.35, 6.9], [3.18, 9.01, 8.46], [4.77, 10.11, 8.5], [4.77, 11.25, 10.11], [3.18, 12.38, 10.09], [3.18, 8.99, 11.68], [4.77, 10.12, 11.68], [4.77, 11.24, 13.27], [3.18, 12.37, 13.27], [6.36, 8.99, 14.86], [4.77, 10.12, 14.86], [4.77, 11.24, 16.45], [6.36, 12.37, 16.45], [3.18, 8.99, 18.04], [4.77, 10.12, 18.04], [4.77, 11.26, 19.6], [3.18, 12.37, 19.62], [3.2, 9.0, 21.16], [4.77, 10.13, 21.18], [4.77, 11.29, 22.74], [3.16, 12.33, 22.69], [3.23, 9.11, 24.22], [4.72, 10.27, 24.38], [0.87, 1.55, 36.3], [2.01, 0.2, 35.8], [5.32, 1.55, 35.77], [3.32, 1.55, 35.37], [1.65, 0.2, 33.99], [2.87, 1.55, 33.5], [6.04, 0.2, 33.44], [4.07, 0.2, 32.96], [2.38, 1.55, 31.66], [3.59, 0.2, 31.14], [0.41, 1.55, 31.14], [4.8, 1.55, 30.63], [3.12, 0.19, 29.31], [4.33, 1.54, 28.81], [1.14, 0.19, 28.82], [5.54, 0.19, 28.27], [3.86, 1.57, 26.98], [5.1, 0.29, 26.41], [1.84, 1.57, 26.49], [6.3, 1.62, 26.11], [0.87, 4.25, 36.3], [2.01, 2.9, 35.8], [5.32, 4.25, 35.77], [3.32, 4.25, 35.37], [1.65, 2.9, 33.99], [2.87, 4.25, 33.5], [6.04, 2.9, 33.44], [4.07, 2.9, 32.96], [2.38, 4.25, 31.66], [3.59, 2.9, 31.14], [0.41, 4.25, 31.14], [4.8, 4.25, 30.63], [3.13, 2.9, 29.32], [4.34, 4.27, 28.81], [1.17, 2.88, 28.84], [5.55, 2.91, 28.35], [3.9, 4.26, 26.96], [5.13, 2.9, 26.55], [1.94, 4.2, 26.57], [6.34, 4.21, 26.05], [0.87, 6.94, 36.3], [2.01, 5.59, 35.8], [5.32, 6.95, 35.77], [3.32, 6.94, 35.37], [1.65, 5.6, 33.99], [2.87, 6.94, 33.5], [6.04, 5.6, 33.44], [4.07, 5.6, 32.96], [2.38, 6.95, 31.66], [3.59, 5.6, 31.14], [0.41, 6.95, 31.14], [4.8, 6.95, 30.61], [3.11, 5.6, 29.32], [4.31, 6.94, 28.78], [1.13, 5.6, 28.83], [5.53, 5.61, 28.27], [3.82, 6.92, 26.89], [5.09, 5.63, 26.38], [1.81, 6.92, 26.33], [6.23, 7.02, 25.91], [0.87, 9.64, 36.3], [2.01, 8.29, 35.8], [5.32, 9.64, 35.77], [3.32, 9.64, 35.37], [1.65, 8.29, 33.99], [2.87, 9.64, 33.5], [6.04, 8.29, 33.44], [4.07, 8.29, 32.96], [2.38, 9.64, 31.66], [3.59, 8.3, 31.14], [0.41, 9.64, 31.14], [4.8, 9.65, 30.62], [3.13, 8.3, 29.3], [4.34, 9.67, 28.79], [1.19, 8.29, 28.76], [5.54, 8.29, 28.33], [3.88, 9.67, 26.96], [5.08, 8.26, 26.55], [1.88, 9.67, 26.52], [6.31, 9.55, 26.12], [0.87, 12.34, 36.3], [2.01, 10.99, 35.8], [5.32, 12.34, 35.77], [3.32, 12.34, 35.37], [1.65, 10.99, 33.99], [2.87, 12.34, 33.5], [6.04, 10.99, 33.44], [4.07, 10.99, 32.96], [2.38, 12.34, 31.66], [3.59, 10.99, 31.14], [0.41, 12.34, 31.14], [4.8, 12.34, 30.6], [3.11, 11.0, 29.31], [4.33, 12.34, 28.75], [1.14, 11.0, 28.82], [5.54, 11.02, 28.22], [3.9, 12.35, 26.84], [5.11, 10.95, 26.31], [1.94, 12.36, 26.42], [6.33, 12.4, 25.84]], "relaxed_positions_A": [[1.59, 2.47, 7.13], [3.18, 3.36, 6.9], [0.0, 0.02, 8.46], [1.59, 1.12, 8.5], [1.59, 2.26, 10.11], [0.0, 3.38, 10.09], [0.0, 0.0, 11.68], [1.59, 1.12, 11.68], [1.59, 2.25, 13.27], [0.0, 3.37, 13.27], [3.18, 0.0, 14.86], [1.59, 1.12, 14.86], [1.59, 2.25, 16.45], [3.18, 3.37, 16.45], [0.0, 0.0, 18.04], [1.59, 1.12, 18.04], [1.59, 2.27, 19.62], [6.35, 3.38, 19.63], [-0.01, 0.03, 21.17], [1.58, 1.14, 21.19], [1.59, 2.24, 22.82], [6.33, 3.32, 22.84], [0.05, 13.45, 24.22], [1.62, 1.05, 24.29], [1.59, 6.96, 7.13], [3.18, 7.86, 6.9], [0.0, 4.51, 8.46], [1.59, 5.61, 8.5], [1.59, 6.75, 10.11], [0.0, 7.88, 10.09], [0.0, 4.5, 11.68], [1.59, 5.62, 11.68], [1.59, 6.74, 13.27], [0.0, 7.87, 13.27], [3.18, 4.5, 14.86], [1.59, 5.62, 14.86], [1.59, 6.74, 16.45], [3.18, 7.87, 16.45], [0.0, 4.5, 18.04], [1.59, 5.62, 18.04], [1.58, 6.73, 19.63], [6.35, 7.85, 19.62], [6.34, 4.48, 21.24], [1.58, 5.62, 21.23], [1.59, 6.85, 22.78], [6.31, 7.91, 22.81], [0.03, 4.66, 24.22], [1.59, 5.73, 24.26], [1.59, 11.46, 7.13], [3.18, 12.35, 6.9], [0.0, 9.01, 8.46], [1.59, 10.11, 8.5], [1.59, 11.25, 10.11], [0.0, 12.38, 10.09], [0.0, 8.99, 11.68], [1.59, 10.12, 11.68], [1.59, 11.24, 13.27], [0.0, 12.37, 13.27], [3.18, 8.99, 14.86], [1.59, 10.12, 14.86], [1.59, 11.24, 16.45], [3.18, 12.37, 16.45], [0.0, 8.99, 18.04], [1.59, 10.12, 18.04], [1.59, 11.25, 19.6], [-0.01, 12.37, 19.6], [6.33, 8.99, 21.18], [1.58, 10.08, 21.13], [1.6, 11.24, 22.68], [0.01, 12.32, 22.68], [6.34, 9.23, 24.23], [1.61, 10.13, 24.2], [4.77, 2.47, 7.13], [0.0, 3.36, 6.9], [3.18, 0.02, 8.46], [4.77, 1.12, 8.5], [4.77, 2.26, 10.11], [3.18, 3.38, 10.09], [3.18, 0.0, 11.68], [4.77, 1.12, 11.68], [4.77, 2.25, 13.27], [3.18, 3.37, 13.27], [6.36, 0.0, 14.86], [4.77, 1.12, 14.86], [4.77, 2.25, 16.45], [6.36, 3.37, 16.45], [3.18, 0.0, 18.04], [4.77, 1.12, 18.04], [4.76, 2.26, 19.65], [3.18, 3.39, 19.64], [3.17, 0.04, 21.18], [4.76, 1.14, 21.26], [4.74, 2.16, 22.97], [3.18, 3.33, 22.85], [3.06, 13.34, 24.32], [4.7, 0.77, 24.44], [4.77, 6.96, 7.13], [0.0, 7.86, 6.9], [3.18, 4.51, 8.46], [4.77, 5.61, 8.5], [4.77, 6.75, 10.11], [3.18, 7.88, 10.09], [3.18, 4.5, 11.68], [4.77, 5.62, 11.68], [4.77, 6.74, 13.27], [3.18, 7.87, 13.27], [6.36, 4.5, 14.86], [4.77, 5.62, 14.86], [4.77, 6.74, 16.45], [6.36, 7.87, 16.45], [3.18, 4.5, 18.04], [4.77, 5.62, 18.04], [4.76, 6.72, 19.65], [3.18, 7.85, 19.62], [3.18, 4.49, 21.25], [4.76, 5.62, 21.28], [4.75, 6.75, 22.92], [3.21, 7.9, 22.8], [3.06, 4.56, 24.34], [4.7, 5.53, 24.46], [4.77, 11.46, 7.13], [0.0, 12.35, 6.9], [3.18, 9.01, 8.46], [4.77, 10.11, 8.5], [4.77, 11.25, 10.11], [3.18, 12.38, 10.09], [3.18, 8.99, 11.68], [4.77, 10.12, 11.68], [4.77, 11.24, 13.27], [3.18, 12.37, 13.27], [6.36, 8.99, 14.86], [4.77, 10.12, 14.86], [4.77, 11.24, 16.45], [6.36, 12.37, 16.45], [3.18, 8.99, 18.04], [4.77, 10.12, 18.04], [4.76, 11.25, 19.61], [3.18, 12.37, 19.61], [3.19, 9.0, 21.18], [4.76, 10.12, 21.19], [4.75, 11.29, 22.76], [3.16, 12.33, 22.68], [3.17, 9.15, 24.26], [4.72, 10.28, 24.42], [0.91, 1.54, 36.35], [2.05, 0.19, 35.86], [5.36, 1.54, 35.82], [3.36, 1.54, 35.42], [1.69, 0.19, 34.05], [2.9, 1.54, 33.56], [6.08, 0.19, 33.5], [4.11, 0.19, 33.02], [2.41, 1.54, 31.72], [3.62, 0.19, 31.19], [0.44, 1.54, 31.19], [4.84, 1.54, 30.68], [3.14, 0.18, 29.36], [4.36, 1.53, 28.85], [1.18, 0.18, 28.85], [5.58, 0.18, 28.3], [3.88, 1.56, 27.03], [5.12, 0.29, 26.43], [1.86, 1.55, 26.56], [6.31, 1.62, 26.15], [0.91, 4.24, 36.35], [2.05, 2.89, 35.86], [5.36, 4.24, 35.82], [3.36, 4.24, 35.42], [1.69, 2.89, 34.05], [2.9, 4.24, 33.56], [6.08, 2.89, 33.5], [4.11, 2.89, 33.02], [2.41, 4.24, 31.72], [3.62, 2.89, 31.19], [0.44, 4.24, 31.19], [4.84, 4.24, 30.68], [3.15, 2.89, 29.37], [4.37, 4.25, 28.85], [1.19, 2.88, 28.89], [5.58, 2.9, 28.39], [3.92, 4.25, 27.02], [5.15, 2.9, 26.59], [1.97, 4.19, 26.59], [6.36, 4.2, 26.07], [0.91, 6.93, 36.35], [2.05, 5.59, 35.86], [5.36, 6.94, 35.82], [3.36, 6.94, 35.42], [1.69, 5.59, 34.05], [2.9, 6.94, 33.56], [6.08, 5.59, 33.5], [4.11, 5.59, 33.02], [2.41, 6.94, 31.72], [3.62, 5.59, 31.19], [0.44, 6.94, 31.19], [4.84, 6.94, 30.67], [3.13, 5.59, 29.36], [4.35, 6.93, 28.84], [1.17, 5.59, 28.87], [5.57, 5.6, 28.32], [3.85, 6.92, 26.97], [5.12, 5.63, 26.42], [1.84, 6.92, 26.45], [6.27, 7.01, 25.99], [0.91, 9.63, 36.35], [2.05, 8.28, 35.86], [5.36, 9.64, 35.82], [3.36, 9.63, 35.42], [1.69, 8.28, 34.05], [2.9, 9.63, 33.56], [6.08, 8.29, 33.5], [4.11, 8.28, 33.02], [2.41, 9.64, 31.72], [3.62, 8.29, 31.19], [0.44, 9.64, 31.19], [4.84, 9.64, 30.68], [3.16, 8.3, 29.36], [4.38, 9.66, 28.84], [1.21, 8.28, 28.85], [5.58, 8.28, 28.39], [3.91, 9.66, 27.02], [5.11, 8.25, 26.59], [1.92, 9.65, 26.59], [6.34, 9.54, 26.16], [0.91, 12.33, 36.35], [2.05, 10.98, 35.86], [5.36, 12.33, 35.82], [3.36, 12.33, 35.42], [1.69, 10.98, 34.05], [2.9, 12.33, 33.56], [6.08, 10.98, 33.5], [4.11, 10.98, 33.02], [2.41, 12.33, 31.72], [3.62, 10.98, 31.19], [0.44, 12.33, 31.19], [4.84, 12.33, 30.65], [3.14, 10.99, 29.36], [4.37, 12.33, 28.79], [1.18, 11.01, 28.86], [5.59, 11.01, 28.27], [3.93, 12.33, 26.9], [5.13, 10.94, 26.34], [1.98, 12.34, 26.43], [6.35, 12.39, 25.85]], "largest_force_eV_per_A": 0.05}, "notes_on_the_results": {"known_limit": "Against measurements of liquid metals on crystals with a gap, this method's works of separation did worse than predicting no change. They are those of ideal, clean faces, and can be many times the measured ones, above all on diamond, SiC and nitrides. Our DFT code often warns that a k-mesh, which is shifted off Γ, lacks the crystal's symmetry. For 107 bulk crystals with that warning, the HSE06 gaps were within 0.1 eV of VASP's. Its effect on the slabs is untested. "}, "run_times": ["structure search with the learned potential PET-MAD and D3 (244 atoms): 377 s on 16 vCPUs (AMD EPYC).", "r²SCAN+rVV10 potentials and edges of a bulk crystal in our DFT code (2 atoms): 6 s on 16 vCPUs (AMD EPYC).", "HSE06 band edges of a bulk crystal in our DFT code (2 atoms): 4 s on 16 vCPUs (AMD EPYC).", "r²SCAN+rVV10 relaxation of a slab in our DFT code, 3 runs (100 to 244 atoms): 166 to 1,360 s each on 16 vCPUs (AMD EPYC).", "r²SCAN+rVV10 single point of a slab in our DFT code (244 atoms): 535 s on 60 vCPUs (AMD EPYC).", "r²SCAN+rVV10 single point of a slab in our DFT code, 2 runs (100 to 144 atoms): 211 to 426 s each on 16 vCPUs (AMD EPYC, Intel Xeon)."]}